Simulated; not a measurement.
{"film": "amorphous In–Ga oxide (In:Ga = 1:2)", "defect": "one added F", "series": "Added F atoms in amorphous In–Ga oxide (In:Ga = 1:2), from site to site", "method": "Plane-wave PAW DFT in our DFT code, at the one k-point (¼, ¼, ¼) and at the film's own fixed lattice. r²SCAN found the structures, with the middle of a smooth cutoff at 330 eV in the searches and then at 540 eV. HSE06, DD-PBE0 and HISS are single points at those structures, at 510 eV. DD-PBE0 has 1/ε∞ = 0.284 of exact exchange, by the film's calculated ε∞, and HISS is a double range-separated hybrid. An even number of electrons was relaxed without spin, and then tested for a lower magnetic state in r²SCAN, but not in the hybrids. \"HSE06, relaxed\" is no single point, but has each structure converged again in HSE06. At each charge DFT relaxed starting structures about the site. Where a first round of those gave a form of the wanted sort, with an even number of electrons, a learned potential proposed more. The lowest form of that sort was taken, which needn't be the lowest in the cell. Where hops were searched, it then settled, step by step, into any lower minimum that it reaches with its charge kept, either over less than 0.2 eV or, if that minimum is no hop away, by a way no higher than its lowest hop. The film wasn't annealed about it. Only the ion F⁻ was searched, between the film's atoms or in the place of an O that it pushes out. The first starts lay within about 3.5 Å of the chosen O, and were followed wherever they relaxed to. A hop moves the defect by over 1.5 Å, or changes which anions are bonded to each other. It keeps its charge all the way, and in r²SCAN has a barrier back of at least 0.15 eV. Ways on which the charge leaves for a band weren't aimed at, and don't count. A move of under 2.5 Å counts only if the ion both loses a metal and gains one. Changing places with an O was hardly searched. A hop may only cross the void that it's in, and leaving that can take several times as much, so the lowest doesn't show how mobile it is. A hop's barrier is r²SCAN's highest saddle over the start, with no zero-point energy or correction for images. Where it has several, those within 0.1 eV of that one were tested too, and some lower ones, as where its prefactor is large. Its rate adds the waiting time over any of them that lengthens the wait by a quarter or more in some method. An untested one may still be the slowest. A rate is along that one way, and counts no time in any minimum but the start. A hop's end may fall further. A single hop may be undone, so these aren't the activation energies of diffusion. Climbing-image nudged elastic bands (NEBs) ran towards the likeliest neighbouring minima. A saddle was sought at each hump, and any that converged was relaxed down both sides, until saddles, or NEBs with no hump, joined the two ends, or a few rounds had run. The lowest hops found are given, with each sort of end in turn. Rates are from harmonic transition-state theory with quantum modes and no thermal expansion, times Skodje and Truhlar's tunnelling factor for a parabolic barrier. A prefactor is one saddle's rate divided by exp(−barrier/kT), so it includes the zero-point energy, which the barrier leaves out. Every method's rate has r²SCAN's prefactor, in which any other mode within 15 cm⁻¹ of zero counts as 15. The modes are the whole cell's, at the lower cutoff. Structures and charges are r²SCAN's. A way that was still unjoined after a few rounds of NEBs was dropped, unless those put it under every joined hop, in which case more were run. In, Ga and Zn count as bonded to O, F or N within 2.65, 2.35 and 2.5 Å, and to Cl within 0.35 more. Two anions are bonded within 2.1 Å, or 2.3 with Cl. A metal's count of O leaves out an added O₂. Its bond to O is broken or made if it passes that length by 0.15 Å on both sides.", "film's_making": "The film is modelled by 8 cubic, periodic and stoichiometric cells of 180 atoms, with no surface and no hydrogen of their own. A learned potential cooled each from a melt, at 10 K/ps from 1,900 to 700 K, at no pressure. r²SCAN relaxed the cells to zero pressure, though a cube keeps a shear stress of about 1 GPa, and aged them: it put a vacancy (neutral, and +2) or a proton at each O, or a hydride beside each metal atom, relaxed, undid that and relaxed again, and kept any form that was over 0.04 eV lower with no O–O or metal–metal bond. A wider search can still find lower ones. A sputtered or ALD film isn't made so, and its structure may differ.", "known_errors": "At 14 sites of seven such defects in two compositions, r²SCAN's search was repeated with about twice the starts and paths. Two, of F and Cl in an O's place, found lower starts and hadn't ended. Of the others' 14 lowest barriers, eight stayed within 0.05 eV, and six fell, by 3 to 23%, so a lower hop is often missed. Converged again in cells four times as large, in r²SCAN at the lower cutoff, 13 barriers moved by 0.06 eV (root mean square; 4% of their mean), and one of them by about 20%. Another, which moves 26 atoms, didn't converge there. At the same structures, 94 r²SCAN barriers, none of them O₂'s, differed in VASP by 0.05 eV (root mean square; 4% of their mean), and the oxide ion's by 9%. Against the RPA at the same structures, 131 barriers of F, Cl, N₂ and the oxide ion differed by 8% in r²SCAN, 4% in HSE06, 5% in DD-PBE0 and 14% in HISS (root mean squares, over their mean of 1.3 eV). These defects' prefactors weren't tested, and nor was the harmonic approximation.", "lab_check": "We know of no measured barrier or rate that is surely this defect's, so these values are unchecked.", "cell": {"atoms": "In24 Ga48 O108", "side_Å": 13.1, "film's_density_g/cm³": 5.82}, "site": "cell 2, site 164, an O that was chosen at random, apart from its cell's others", "charges": [{"charge": "−1", "start": {"it_is": "a fluoride ion", "its_anions": [{"atom": "F", "its_metals_(and_how_many_O_each_has)": "Ga at 1.91 Å (4 O), Ga at 2.29 Å (4 O)", "Bader_charge_e": -0.8}]}, "search": "21 relaxations at neighbouring places, 26 NEBs and 28 saddles, some of which may be the same", "hops": [{"hop": "F moves to another place", "its_move_Å": 4.02, "its_metals": {"kept": "none", "lost": "Ga2", "gained": "Ga2"}, "saddles_on_the_way": 1, "film's_change": {"furthest_move": "F by 4.02 Å", "move_over_0.5_Å": "1 F", "bonds_broken": "1 Ga–O"}, "saddle": {"its_unstable_mode_moves_most": "F", "its_anions": [{"atom": "F", "its_metals_(and_how_many_O_each_has)": "Ga at 1.88 Å (4 O)", "Bader_charge_e": -0.8}], "atoms_within_3.5_Å_of_the_moving_F_xyz": "F 0.00 0.00 0.00; Ga 0.65 1.70 0.47; O -2.46 -0.51 0.11; O 2.24 0.86 1.01; O 0.78 2.05 -1.43; O -1.26 2.28 0.54; Ga -2.12 -0.24 -1.69; O -0.06 -1.90 2.35; Ga -2.63 1.17 0.94; In -1.72 -2.25 1.27; O -0.90 -0.76 -2.98; O 1.01 -3.08 -0.23; O -2.30 1.62 -2.07", "imaginary_wavenumber_cm⁻¹": 65}, "end": {"it_is": "a fluoride ion", "its_anions": [{"atom": "F", "its_metals_(and_how_many_O_each_has)": "Ga at 1.97 Å (4 O), Ga at 2.08 Å (4 O)", "Bader_charge_e": -0.81}]}, "end_over_the_start_eV": {"r²SCAN": 0.4, "HSE06": 0.43, "DD-PBE0": 0.46, "HISS": 0.57, "HSE06, relaxed": 0.42}, "barrier_eV": {"r²SCAN": 0.99, "HSE06": 0.95, "DD-PBE0": 0.95, "HISS": 0.95, "HSE06, relaxed": 0.95}, "barrier's_range_across_methods": {"eV": 0.04, "percent_of_their_mean": 4}, "zero-point_change_eV": 0.01, "rates": {"100 °C": {"prefactor_THz": 2.6, "log10_of_the_rate_per_second": {"r²SCAN": -1.0, "HSE06": -0.4, "DD-PBE0": -0.4, "HISS": -0.4, "HSE06, relaxed": -0.4}, "range_in_decades": 0.6}, "250 °C": {"prefactor_THz": 2.8, "log10_of_the_rate_per_second": {"r²SCAN": 2.9, "HSE06": 3.3, "DD-PBE0": 3.3, "HISS": 3.3, "HSE06, relaxed": 3.3}, "range_in_decades": 0.4}, "400 °C": {"prefactor_THz": 2.9, "log10_of_the_rate_per_second": {"r²SCAN": 5.0, "HSE06": 5.4, "DD-PBE0": 5.3, "HISS": 5.4, "HSE06, relaxed": 5.4}, "range_in_decades": 0.3}}}, {"hop": "F moves to another place", "its_move_Å": 3.65, "its_metals": {"kept": "Ga", "lost": "Ga", "gained": "InGa"}, "saddles_on_the_way": 2, "film's_change": {"furthest_move": "F by 3.65 Å", "move_over_0.5_Å": "1 F"}, "saddle": {"its_unstable_mode_moves_most": "F", "its_anions": [{"atom": "F", "its_metals_(and_how_many_O_each_has)": "Ga at 1.84 Å (3 O), In at 2.44 Å (5 O)", "Bader_charge_e": -0.81}], "atoms_within_3.5_Å_of_the_moving_F_xyz": "F 0.00 0.00 0.00; Ga 0.56 1.75 0.08; In 1.58 -1.87 -0.01; O -0.90 2.21 -0.89; O -0.37 -2.48 -0.48; O 0.28 -1.59 2.01; O 2.08 -0.53 -1.49; Ga -1.30 -2.07 1.01; O 0.21 1.87 1.88; In -2.46 0.76 -0.67; O -2.62 -1.05 0.31; In 0.62 0.25 3.16; Ga 1.26 -0.07 -2.98; O 2.07 2.50 -0.52", "imaginary_wavenumber_cm⁻¹": 54}, "end": {"it_is": "a fluoride ion", "its_anions": [{"atom": "F", "its_metals_(and_how_many_O_each_has)": "Ga at 2.03 Å (4 O), Ga at 2.18 Å (4 O), In at 2.19 Å (5 O)", "Bader_charge_e": -0.81}]}, "end_over_the_start_eV": {"r²SCAN": 0.78, "HSE06": 0.83, "DD-PBE0": 0.85, "HISS": 0.93, "HSE06, relaxed": 0.83}, "barrier_eV": {"r²SCAN": 1.22, "HSE06": 1.19, "DD-PBE0": 1.19, "HISS": 1.18, "HSE06, relaxed": 1.2}, "barrier's_range_across_methods": {"eV": 0.04, "percent_of_their_mean": 4}, "zero-point_change_eV": 0.01, "rates": {"100 °C": {"prefactor_THz": 6.4, "log10_of_the_rate_per_second": {"r²SCAN": -3.7, "HSE06": -3.3, "DD-PBE0": -3.3, "HISS": -3.1, "HSE06, relaxed": -3.4}, "range_in_decades": 0.6}, "250 °C": {"prefactor_THz": 7.3, "log10_of_the_rate_per_second": {"r²SCAN": 1.1, "HSE06": 1.4, "DD-PBE0": 1.4, "HISS": 1.5, "HSE06, relaxed": 1.3}, "range_in_decades": 0.4}, "400 °C": {"prefactor_THz": 7.8, "log10_of_the_rate_per_second": {"r²SCAN": 3.7, "HSE06": 4.0, "DD-PBE0": 4.0, "HISS": 4.1, "HSE06, relaxed": 3.9}, "range_in_decades": 0.3}}}], "barriers_of_the_other_hops_that_were_found,_in_r²SCAN_at_the_lower_cutoff_eV": [1.35, 1.4, 2.19]}], "note_on_the_runs": "A run of rough relaxations has up to four, with the time of all and the steps of the longest.", "run_times": ["rough r²SCAN relaxations of a search, in our DFT code, 6 runs (181 atoms): 155 to 777 s each on 4 vCPUs (AMD EPYC 9755).", "rough r²SCAN bands, with their saddles and descents, in our DFT code, 26 runs (181 atoms): 412 to 5,558 s each on 4 vCPUs (AMD EPYC, AMD EPYC 9755, Intel Xeon).", "r²SCAN saddle search and single point, in our DFT code, 2 runs (181 atoms): 320 to 373 s each on 8 vCPUs (AMD EPYC, AMD EPYC 9755).", "single points in HSE06, DD-PBE0, HISS, with the search for lower states, in our DFT code, 4 runs (181 atoms): 40 to 48 s each on one H100.", "HSE06 saddle search and single point, in our DFT code, 2 runs (181 atoms): 30 to 37 s each on one H100.", "r²SCAN relaxation and single point, in our DFT code, 2 runs (181 atoms): 179 to 273 s each on 8 vCPUs (AMD EPYC, Intel Xeon).", "HSE06 relaxation and single point, in our DFT code, 2 runs (181 atoms): 22 to 26 s each on one H100.", "the whole cell's rough r²SCAN force constants, by finite differences, in our DFT code, 3 runs (181 atoms): 236 to 268 s each on one H100."]}